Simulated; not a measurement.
{"property": "local vibrational modes of a defect", "host": "zinc-blende GaAs", "formula": "GaAs", "defect": "an interstitial C", "symbol": "C_i", "charge": "0", "space_group_of_the_host": "F-43m", "series": ["Local modes of an interstitial atom in zinc-blende GaAs", "Local modes of C_i in zinc-blende GaAs, by charge", "Local modes of C_i(0) across hosts"], "method": "Every value is calculated by DFT, and not measured, in the plane-wave PAW program VASP 6.6.1, and is in the meta-GGA r²SCAN unless it's under another method's name. The cell has 64 sites, on the lattice of r²SCAN in our DFT code, with a shifted 2×2×2 k-mesh, a cutoff of 500 eV and the PAW files As_GW, C_GW_new and Ga_d_GW. Each run began with a rough one in PBEsol. The form and spin that it starts from were the lowest at this charge in HSE06, in a search of many sites, shapes and spins in our DFT code, in which this charge is stable for some Fermi levels. That leaves out states whose carrier spreads into the host's bands. Such a search misses a lower form in about 4% of cases. r²SCAN relaxed that start, and moved the light atom (C#1) by ±0.02 Å along three axes. The other force constants began as the perfect supercell's in r²SCAN, with guessed springs for new bonds. Those that a local mode needs were then calculated, by further moves along it, until at least 95% of it lay along calculated moves. That analysis is by our own code. To compare methods, r²SCAN, the screened hybrid HSE06 and the GGAs PBEsol and RPBE were each set to relax the defect in a cell of 64 sites with one k-point, and to move it there along the highest of those modes, up to three (only the highest of a degenerate set), allowing for a small change in their shape. All keep that one lattice. Each method's own would change its values. There is no dispersion term, spin–orbit coupling, temperature or zero-point expansion of the lattice.", "lab_check": "For modes of heavier atoms, r²SCAN passed a check against 45 measured lines in semiconductors, with none in an oxide. It found no mode for one. Its harmonic values of the rest were 2.0% off on average and 9% at worst, and its changes between defects in one host were 8% off, with the right sign in 269 of the 270 that were over 3%. HSE06 was about 2% off, and PBEsol and RPBE 3 to 4% too low. Over both H and heavier atoms, 45 isotope shifts were 4.6% off. Most of the measured lines were read in abstracts, reviews and tables, and no mode in a gap of the host's bands was among them.", "known_error": "No larger cell was tried in this host. In silicon, a cell of this size with this k-mesh mostly gave wavenumbers up to 3% lower than one of 216 sites, and another structure for H beside Pt or Ag. Harder PAW files at 950 eV changed 115 defects' modes by 0.5% on average and 7% at most. Moving every atom changed three defects' by at most 0.2%. A mode near a band's edge can count as local in one cell and not in another, and one can be missed if it's weakly localised, above all in a gap, or if it lies mostly on a displaced neighbour. Under 1,000 cm⁻¹ HSE06's values, which come from its forces, are now and then rough. ", "definitions": "A local mode here lies outside the perfect crystal's phonon bands (over 1% above their top, or in a gap and 2.5% clear of them), and has at least 30% of its kinetic energy on the light atoms and their neighbours. The defect's other atoms may have modes of their own, which are given apart, and only where they were calculated and lie over 2% above the bands. The point group is that of the atoms within about 3 Å of the defect, to 0.05 Å. Modes that it makes degenerate are given as one, at their mean, since the cell's shape and its k-points can split them, and can lower the point group too. Wavenumbers are harmonic unless they're called anharmonic, and are for each element's commonest isotope. Whether a mode shows in infrared absorption or Raman scattering isn't calculated. A light atom's force constants and own wavenumbers are with every other atom held, along its three principal axes, and aren't lines of a spectrum. Its quartiles are those of the wavenumbers among which its kinetic energy along that axis is shared once all atoms move. Inside the host's bands these are rough, since they rest mostly on the perfect crystal's force constants, and are no sharp lines. A small v is a vacancy.", "notes": ["In the search another spin lay within about 0.1 eV, so its spin is undecided."], "structure_in_r²SCAN": {"shape": "One C lies between the sites, with 1 As at 1.84 Å and 2 Ga at 1.96 Å.", "point_group": "Cs, but within 0.15 Å of C2v", "atoms_Å": {"C#1": "0.000 0.000 0.000", "As#2": "1.836 0.043 0.040", "Ga#3": "-0.632 -1.310 -1.310", "Ga#4": "-0.650 1.308 1.308"}, "largest_force_left_eV/Å": 0.007}, "electrons_in_r²SCAN": {"net_spin_μB": 2, "moments_in_the_atoms'_spheres_μB": {"C#1": 0.47, "As#2": 0.31}, "least_gap_within_one_spin_at_the_k_point_eV": 1.26, "energies_of_other_net_spins_above_it_unrelaxed_with_64_sites_and_one_k_point_eV": {"0 μB, with every electron paired (opposed spins weren't tried, and may lie lower)": 0.65, "4 μB": 1.68}}, "top_of_the_host's_phonon_bands_in_r²SCAN": "285 cm⁻¹, from the force constants of a perfect cell of 216 sites. Those lack the long-range field of the longest longitudinal optical waves, which may lie higher, or in a gap. Without that field a gap among the optical bands can also close, and a mode in it then isn't listed.", "local_modes": [{"r²SCAN_wavenumber_cm⁻¹": 779, "degeneracy": 1, "lies": "173% above the host's phonon bands", "motion": "It mainly stretches As#2–C#1.", "shares_of_its_kinetic_energy": {"C#1": 0.89, "As#2": 0.1}, "moves_for_a_longest_of_1": {"C#1": "-0.99 -0.12 -0.12", "As#2": "0.14 0.00 0.00"}, "changes_of_bonds_with_those_moves": {"C#1–As#2": 1.13, "C#1–Ga#3": -0.51, "C#1–Ga#4": -0.18}, "direction_of_C#1's_move": "10° from a ⟨100⟩ direction", "isotopes_in_r²SCAN": [{"change": "¹³C in place of ¹²C at C#1", "wavenumber_cm⁻¹": 752, "shift_cm⁻¹": -27.2}], "by_method_with_64_sites_and_one_k_point_cm⁻¹": {"r²SCAN": 785, "HSE06": 791, "PBEsol": 788, "RPBE": 788}, "methods'_range_as_%_of_their_mean": 0.8}, {"r²SCAN_wavenumber_cm⁻¹": 716, "degeneracy": 1, "lies": "151% above the host's phonon bands", "shares_of_its_kinetic_energy": {"C#1": 0.92, "Ga#4": 0.04, "Ga#3": 0.04}, "moves_for_a_longest_of_1": {"C#1": "0.16 -0.70 -0.70", "Ga#3": "0.03 0.05 0.05", "Ga#4": "-0.03 0.06 0.06"}, "changes_of_bonds_with_those_moves": {"C#1–As#2": -0.15, "C#1–Ga#3": -0.96, "C#1–Ga#4": 1.07}, "direction_of_C#1's_move": "9° from a ⟨110⟩ direction", "isotopes_in_r²SCAN": [{"change": "¹³C in place of ¹²C at C#1", "wavenumber_cm⁻¹": 690, "shift_cm⁻¹": -25.8}], "by_method_with_64_sites_and_one_k_point_cm⁻¹": {"r²SCAN": 706, "HSE06": 710, "PBEsol": 670, "RPBE": 673}, "methods'_range_as_%_of_their_mean": 5.8}], "light_atoms_in_r²SCAN": [{"atom": "C#1", "neighbours_Å": {"As#2": 1.837, "Ga#3": 1.958, "Ga#4": 1.961}, "principal_axes": [{"axis": "-0.98 -0.15 -0.14", "force_constant_eV/Å²": 24.0, "own_wavenumber_cm⁻¹": 737, "quartiles_cm⁻¹": [780, 780, 780]}, {"axis": "-0.21 0.69 0.69", "force_constant_eV/Å²": 20.8, "own_wavenumber_cm⁻¹": 687, "quartiles_cm⁻¹": [720, 720, 720]}, {"axis": "0.00 -0.71 0.71", "force_constant_eV/Å²": 2.57, "own_wavenumber_cm⁻¹": 241, "quartiles_cm⁻¹": [230, 240, 270]}]}], "bonds_by_method_with_64_sites_and_one_k_point_Å": {"C#1–As#2": {"r²SCAN": 1.838, "HSE06": 1.835, "PBEsol": 1.842, "RPBE": 1.848}}, "host_crystal": {"primitive_cell_Å": ["2.8340 -2.8341 0.0000", "-2.8340 0.0000 -2.8340", "2.8340 2.8341 0.0000"], "supercell_matrices": {"64 sites": [[2, 4, 2], [2, 0, 2], [2, 0, -2]]}}, "run_times": ["r²SCAN relaxation, force constants and local modes, in VASP, in the small cell, on a 2×2×2 k-mesh (65 atoms): 4,142 s on 32 vCPUs (AMD EPYC).", "r²SCAN relaxation and displacements, in VASP, in the small cell (65 atoms): 2,377 s on 32 vCPUs (AMD EPYC).", "HSE06 relaxation and displacements, in VASP, in the small cell (65 atoms): 2,165 s on 32 vCPUs (AMD EPYC).", "PBEsol relaxation and displacements, in VASP, in the small cell (65 atoms): 992 s on 32 vCPUs (AMD EPYC).", "RPBE relaxation and displacements, in VASP, in the small cell (65 atoms): 707 s on 32 vCPUs (AMD EPYC).", "r²SCAN single point at another spin, in VASP, in the small cell (65 atoms): 340 s on 16 vCPUs (AMD EPYC).", "r²SCAN single point at another spin, in VASP, in the small cell (65 atoms): 184 s on 32 vCPUs (AMD EPYC)."]}